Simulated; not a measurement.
{"material": "Pm-3m ZrRu(110) on P2₁3 ZrOS(110)", "family": "metals on semiconductors and insulators", "design": {"substrate": "ZrOS", "film": "ZrRu", "fit": 1}, "method": "One abrupt interface between two stoichiometric slabs in vacuum, at 0 K, with the film strained to the substrate. Indices are on the axes of each space group's standard setting. Each crystal was relaxed beforehand in r²SCAN+rVV10 in VASP. The learned potential PET-MAD ranked its faces and endings, and with D3 chose the arrangement, and but for magnetic metals and some other magnets set the film's thinning and inner displacements and each slab's far face, which DFT holds as they are. r²SCAN+rVV10 in our DFT code (PAW, 480 eV, dipole correction) relaxed up to 6 Å on each side of the interface, and the same atoms of each slab alone, for up to three pairs of endings. The values are those of the pair with the highest work of separation less the cost of its two cuts, which is the potential's less what the bare slabs gain in DFT. Band edges are those of the unstrained bulk crystals in HSE06, plus any spin–orbit shift from r²SCAN in VASP, lined up by the atoms' potentials in each slab's middle, and followed to the interface along any field there.", "check_against_measurements": {"summary": "The barriers were compared with published measurements on 249 pairs, whatever face was measured and with a pair's two barriers related by its measured gap, and were 0.45 eV off for electrons and 0.53 for holes (root mean square), with the largest misses on wide gaps. Their differences between two substrates under one metal beat predicting none, though for electrons only narrowly without the gaps of over 5 eV, but those between two metals on one substrate didn't: they were 0.44 eV off against 0.38, though 70% of those measured at 0.2 eV or more had the right sign. The works were compared with those of 62 pairs, mostly from liquid drops on ceramics or glass and then raised by 28% (the median by which the solid metals' calculated surface energies exceed their liquids' measured surface tensions), and were 0.76 J/m² too high on average, most of all on nitrides, SiC and diamond, and their differences were worse than predicting none (1.04 against 0.54 J/m²). The dipole is unchecked. Where two metals' barriers were calculated to differ by 0.65 eV or more, the measured difference was typically a third of that, so a ranking of metals is the calculation's, and may not hold in real contacts. The 25 electron barriers that were calculated at 0.6 eV or less, with 1.5 eV or more for holes, were 0.5 eV too low on average. About a fifth of the library was added after this comparison: most of its magnets, ordered alloys and semimetals, every crystal of over 24 atoms, and those with Pr, Nd or a noble gas. Eleven electron barriers with those metals, seven of them Cr's, were then 0.77 eV off, or 0.43 without Cr on BN, which was 2.2 eV too low. Three more were stopped unfinished.", "properties": {"electron barrier": {"bar": "missed, with an error in a change of substrate of 0.63 eV, against a bar of 0.40 and 1.31 for predicting no change", "least_change_taken_as_resolved": "0.65 eV"}, "hole barrier": {"bar": "missed, with an error in a change of substrate of 0.80 eV, against a bar of 0.40 and 1.71 for predicting no change", "least_change_taken_as_resolved": "0.8 eV"}}, "failed": {"a barrier's change between two metals on one substrate": "an error of 0.44 eV, against a bar of 0.40 and 0.38 for predicting no change", "work of separation": "an error in a change of 1.04 J/m², against a bar of 0.45 and 0.54 for predicting no change"}}, "known_limit": "Against measurements of liquid metals on crystals with a gap, this method's works of separation did worse than predicting no change. They are those of ideal, clean faces, and can be many times the measured ones, above all on diamond, SiC and nitrides.", "warnings": ["Nothing tests how far the two crystals would react in time, or whether this interface could be grown. Other faces, endings or oxygen contents can give very different values."], "substrate": {"formula": "ZrOS", "space_group": "P2_13", "lattice_lengths_A": [5.708, 5.708, 5.708], "face": "(110)", "cells_in_the_ending": 1, "outer_planes_before_relaxing": "S, ZrOS at 0.7 Å, ZrO at 1.3 Å, ZrO at 2.0 Å", "on_the_relaxed_bare_face": "each element's outermost atom lies at a depth of 0.0 Å for S, 0.8 Å for O and 1.0 Å for Zr", "hse06_gap_eV": 3.48, "r2scan_rvv10_gap_without_spin_orbit_coupling_eV": 2.82, "spin_orbit_coupling_included": true, "bare_ionisation_energy_eV": 7.02, "bare_electron_affinity_eV": 3.53}, "film": {"formula": "ZrRu", "space_group": "Pm-3m", "lattice_lengths_A": [3.254, 3.254, 3.254], "face": "(110)", "cells_in_the_ending": 1, "outer_planes_before_relaxing": "ZrRu, ZrRu at 2.3 Å", "on_the_relaxed_bare_face": "each element's outermost atom lies at a depth of 0.0 Å for Zr and 0.2 Å for Ru", "note": "The lattice lengths are the unstrained crystal's, and the bare levels the strained film's.", "bare_work_function_eV": 4.26}, "fit": "3 cells of ZrRu(110) on 1 of ZrOS(110), with [1-11] along [001], in 46.1 Å² and 90 atoms; the film is strained by +1.3% and +1.3% in the plane and −1.1% along its normal", "values": {"electron_barrier_eV": 0.56, "hole_barrier_eV": 2.92, "work_of_separation_J_per_m2": 2.32, "shortest_distance_across_A": 2.32, "interface_dipole_eV": 0.16}, "standard_errors": {}, "definitions": {"electron_barrier_eV": "The substrate's conduction edge less the Fermi level.", "hole_barrier_eV": "The Fermi level less the substrate's valence edge.", "work_of_separation_J_per_m2": "The energy to part the interface into two relaxed slabs, with the film still strained.", "shortest_distance_across_A": "The shortest distance between an atom of the substrate and one of the film.", "interface_dipole_eV": "How far joining raises the film's levels against the substrate's, from where a common vacuum level puts them."}, "search": ["the learned potential PET-MAD, with D3's dispersion, relaxed 32 placings, and has a work of separation of 2.68 J/m² for this one", "ZrOS ends, before relaxing and in one cell of its face, in S, ZrOS at 0.7 Å, ZrO at 1.3 Å, ZrO at 2.0 Å", "ZrRu ends, before relaxing and in one cell of its face, in ZrRu, ZrRu at 2.3 Å"], "other_endings": [], "bonding": "shortest distance across 2.32 Å (Ru–S, the film's atom first); contacts within 1.17 times their covalent radii and 0.7 Å of both atoms' shortest: Ru–S 4.3 per nm² at 2.32–2.42 Å, Ru–O 2.2 per nm² at 2.35 Å, Zr–O 4.3 per nm² at 2.38–2.71 Å, Zr–S 6.5 per nm² at 2.54–2.75 Å, Ru–Zr 4.3 per nm² at 2.88–2.91 Å, Zr–Zr 4.3 per nm² at 3.07–3.20 Å", "structure": {"cell_A": [[5.708, 0.0, 0.0], [0.0, 8.072, 0.0], [0.0, 0.0, 43.2]], "symbols": "S Zr O S Zr O O Zr Zr O S S S Zr O S Zr O O Zr Zr O S S S Zr O S Zr O O Zr Zr O S S S Zr O S Zr O O Zr Zr O S S S Zr O S Zr O O Zr Zr O S S Zr Ru Zr Ru Zr Ru Zr Ru Zr Ru Zr Ru Zr Ru Zr Ru Zr Ru Zr Ru Zr Ru Zr Ru Zr Ru Zr Ru Zr Ru", "substrate_atoms": 60, "positions_from_the_learned_potential_A": [[5.12, 6.31, 6.54], [4.73, 0.52, 7.56], [2.35, 5.16, 7.31], [0.27, 2.59, 7.03], [3.85, 4.04, 7.87], [3.21, 1.99, 7.85], [0.64, 8.05, 8.58], [1.07, 5.97, 8.58], [1.82, 1.51, 9.28], [5.17, 4.8, 9.25], [3.31, 7.42, 9.33], [2.39, 4.02, 9.98], [5.21, 2.03, 10.58], [4.7, 4.63, 11.29], [2.31, 1.27, 11.3], [0.48, 6.72, 11.29], [3.88, 0.0, 11.87], [3.39, 6.05, 12.06], [0.54, 4.04, 12.55], [1.02, 2.02, 12.74], [1.83, 5.48, 13.31], [5.17, 0.76, 13.31], [3.33, 3.37, 13.31], [2.38, 0.0, 13.98], [5.24, 6.05, 14.66], [4.69, 0.57, 15.33], [2.31, 5.29, 15.33], [0.47, 2.69, 15.33], [3.88, 4.04, 15.9], [3.39, 2.02, 16.1], [0.54, 0.0, 16.59], [1.02, 6.05, 16.78], [1.83, 1.45, 17.35], [5.17, 4.8, 17.35], [3.33, 7.4, 17.35], [2.38, 4.04, 18.02], [5.24, 2.02, 18.7], [4.69, 4.61, 19.37], [2.31, 1.25, 19.37], [0.47, 6.72, 19.37], [3.88, 0.0, 19.94], [3.39, 6.05, 20.13], [0.54, 4.04, 20.62], [1.02, 2.02, 20.77], [1.83, 5.48, 21.34], [5.18, 0.74, 21.39], [3.33, 3.35, 21.37], [2.35, 0.02, 22.17], [5.16, 6.05, 22.69], [4.71, 0.51, 23.35], [2.24, 5.25, 23.38], [0.49, 2.65, 23.34], [3.87, 4.05, 23.87], [3.6, 1.99, 24.22], [0.26, 8.06, 25.04], [0.81, 5.94, 24.81], [1.86, 1.4, 25.14], [5.02, 4.69, 25.48], [3.08, 7.25, 25.49], [2.2, 3.89, 25.88], [4.15, 2.88, 36.66], [1.3, 2.89, 36.43], [0.35, 4.23, 34.39], [5.1, 1.55, 34.37], [4.15, 2.89, 32.07], [1.29, 2.89, 32.07], [0.35, 4.22, 29.8], [5.07, 1.54, 29.76], [4.26, 2.94, 27.35], [1.23, 2.73, 27.64], [0.35, 0.19, 36.66], [3.2, 0.2, 36.43], [2.25, 1.54, 34.39], [1.29, 6.93, 34.37], [0.34, 0.2, 32.07], [3.2, 0.2, 32.07], [2.23, 1.55, 29.79], [1.3, 6.94, 29.78], [0.15, 0.12, 27.39], [3.18, 0.32, 27.6], [2.25, 5.57, 36.66], [5.1, 5.58, 36.43], [4.15, 6.92, 34.39], [3.2, 4.24, 34.37], [2.24, 5.58, 32.07], [5.1, 5.58, 32.07], [4.19, 6.95, 29.83], [3.23, 4.22, 29.73], [2.37, 5.7, 27.63], [5.33, 5.52, 27.61]], "relaxed_positions_A": [[5.12, 6.31, 6.54], [4.73, 0.52, 7.56], [2.35, 5.16, 7.31], [0.27, 2.59, 7.03], [3.85, 4.04, 7.87], [3.21, 1.99, 7.85], [0.64, 8.05, 8.58], [1.07, 5.97, 8.58], [1.82, 1.51, 9.28], [5.17, 4.8, 9.25], [3.31, 7.42, 9.33], [2.39, 4.02, 9.98], [5.21, 2.03, 10.58], [4.7, 4.63, 11.29], [2.31, 1.27, 11.3], [0.48, 6.72, 11.29], [3.88, 0.0, 11.87], [3.39, 6.05, 12.06], [0.54, 4.04, 12.55], [1.02, 2.02, 12.74], [1.83, 5.48, 13.31], [5.17, 0.76, 13.31], [3.33, 3.37, 13.31], [2.38, 0.0, 13.98], [5.24, 6.05, 14.66], [4.69, 0.57, 15.33], [2.31, 5.29, 15.33], [0.47, 2.69, 15.33], [3.88, 4.04, 15.9], [3.39, 2.02, 16.1], [0.54, 0.0, 16.59], [1.02, 6.05, 16.78], [1.83, 1.45, 17.35], [5.17, 4.8, 17.35], [3.33, 7.4, 17.35], [2.38, 4.04, 18.02], [5.24, 2.02, 18.7], [4.69, 4.61, 19.37], [2.31, 1.25, 19.37], [0.47, 6.72, 19.37], [3.88, 0.0, 19.94], [3.39, 6.05, 20.13], [0.54, 4.04, 20.62], [1.02, 2.02, 20.8], [1.84, 5.47, 21.39], [5.17, 0.74, 21.37], [3.34, 3.35, 21.35], [2.36, 0.0, 22.12], [5.19, 6.05, 22.7], [4.74, 0.49, 23.4], [2.27, 5.24, 23.39], [0.52, 2.63, 23.35], [3.91, 4.02, 23.92], [3.59, 1.97, 24.15], [0.33, 8.04, 25.04], [0.86, 5.94, 24.83], [1.91, 1.4, 25.22], [5.05, 4.68, 25.47], [3.16, 7.26, 25.49], [2.24, 3.89, 25.92], [4.17, 2.91, 36.68], [1.32, 2.92, 36.45], [0.36, 4.26, 34.41], [5.12, 1.58, 34.39], [4.17, 2.92, 32.09], [1.31, 2.92, 32.09], [0.37, 4.26, 29.83], [5.09, 1.56, 29.8], [4.26, 2.96, 27.41], [1.19, 2.75, 27.65], [0.36, 0.22, 36.68], [3.22, 0.23, 36.45], [2.27, 1.57, 34.41], [1.31, 6.96, 34.39], [0.36, 0.23, 32.09], [3.21, 0.23, 32.09], [2.24, 1.59, 29.82], [1.31, 6.97, 29.83], [0.17, 0.15, 27.41], [3.19, 0.35, 27.61], [2.27, 5.6, 36.68], [5.12, 5.61, 36.45], [4.17, 6.95, 34.41], [3.21, 4.27, 34.39], [2.26, 5.61, 32.09], [5.12, 5.61, 32.09], [4.2, 6.97, 29.85], [3.24, 4.26, 29.8], [2.37, 5.75, 27.65], [5.36, 5.56, 27.63]], "largest_force_eV_per_A": 0.059}, "run_times": ["structure search with the learned potential PET-MAD and D3 (90 atoms): 224 s on 16 vCPUs (AMD EPYC).", "r²SCAN+rVV10 potentials and edges of a bulk crystal in our DFT code (12 atoms): 5 s on 16 vCPUs (AMD EPYC).", "HSE06 band edges of a bulk crystal in our DFT code (12 atoms): 12 s on 16 vCPUs (AMD EPYC).", "r²SCAN+rVV10 relaxation of a slab in our DFT code, 3 runs (30 to 90 atoms): 56 to 125 s each on 16 vCPUs (AMD EPYC).", "r²SCAN+rVV10 single point of a slab in our DFT code, 3 runs (30 to 90 atoms): 21 to 111 s each on 16 vCPUs (AMD EPYC)."]}